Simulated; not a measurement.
{"material": "P4₂/mnm SnO₂(100) on F-43m GaAs(110)", "family": "junctions of semiconductors and insulators", "design": {"substrate": "GaAs", "film": "SnO2", "fit": 1}, "method": "One abrupt interface between two stoichiometric slabs in vacuum, at 0 K, with the film strained to the substrate. Indices are on the axes of each space group's standard setting. Each crystal was relaxed beforehand in r²SCAN+rVV10 in VASP. The learned potential PET-MAD ranked its faces and endings, and with D3 chose the arrangement, and but for magnetic metals and some other magnets set the film's thinning and inner displacements and each slab's far face, which DFT holds as they are. r²SCAN+rVV10 in our DFT code (PAW, 480 eV, dipole correction) relaxed up to 6 Å on each side of the interface, and the same atoms of each slab alone, for up to three pairs of endings. The values are those of the pair with the highest work of separation less the cost of its two cuts, which is the potential's less what the bare slabs gain in DFT. Band edges are those of the unstrained bulk crystals in HSE06, plus any spin–orbit shift from r²SCAN in VASP, lined up by the atoms' potentials in each slab's middle, and followed to the interface along any field there.", "check_against_measurements": {"summary": "The valence offsets were compared with published measurements on 103 pairs, whatever face was measured, and the conduction offsets on 40, many of them derived from measured gaps. They were 0.91 and 0.93 eV off (root mean square). Half of the valence offsets were within 0.38 eV, but 19 missed by over 1 eV, and the worst by 3.9 eV. Sorted afterwards, those with a face that is said to be made neutral by a partly filled plane, or with a warning of a field, did no better than predicting no change, and those with a gap of over 6 eV were about 1.2 eV off. The work and the dipole are unchecked. About a fifth of the library was added after this comparison: most of its magnets, ordered alloys and semimetals, every crystal of over 24 atoms, and those with Pr, Nd or a noble gas.", "properties": {"valence offset": {"bar": "missed, with a mean error in a change of 0.92 eV, against a bar of 0.35 and 1.76 for predicting no change", "least_change_taken_as_resolved": "0.95 eV"}, "conduction offset": {"bar": "missed, with a mean error in a change of 0.70 eV, against a bar of 0.35 and 1.42 for predicting no change", "least_change_taken_as_resolved": "0.95 eV"}}}, "known_limit": "Our DFT code often warns that a k-mesh, which is shifted off Γ, lacks the crystal's symmetry. For 107 bulk crystals with that warning, the HSE06 gaps were within 0.1 eV of VASP's. Its effect on the slabs is untested.", "warnings": ["Nothing tests how far the two crystals would react in time, or whether this interface could be grown. Other faces, endings or oxygen contents can give very different values."], "caution": "Some of these results are doubtful; see the notes after them.", "substrate": {"formula": "GaAs", "space_group": "F-43m", "lattice_lengths_A": [5.65, 5.65, 5.65], "face": "(110)", "cells_in_the_ending": 1, "outer_planes_before_relaxing": "GaAs, GaAs at 2.0 Å", "on_the_relaxed_bare_face": "each element's outermost atom lies at a depth of 0.0 Å for As and 0.7 Å for Ga", "hse06_gap_eV": 1.31, "r2scan_rvv10_gap_without_spin_orbit_coupling_eV": 1.02, "spin_orbit_coupling_included": true, "bare_ionisation_energy_eV": 5.17, "bare_electron_affinity_eV": 3.86}, "film": {"formula": "SnO2", "space_group": "P4_2/mnm", "lattice_lengths_A": [4.752, 4.752, 3.205], "face": "(100)", "cells_in_the_ending": 1, "outer_planes_before_relaxing": "O, Sn at 0.9 Å, O at 1.8 Å, O at 2.4 Å", "on_the_relaxed_bare_face": "each element's outermost atom lies at a depth of 0.0 Å for O and 1.0 Å for Sn", "note": "The lattice lengths are the unstrained crystal's, and the bare levels the strained film's.", "hse06_gap_eV": 2.85, "r2scan_rvv10_gap_without_spin_orbit_coupling_eV": 1.75, "spin_orbit_coupling_included": true, "bare_ionisation_energy_eV": 9.13, "bare_electron_affinity_eV": 6.28}, "fit": "3 cells of SnO₂(100) on 2 of GaAs(110), with [01-1] along [001], in 45.1 Å² and 120 atoms; the film is strained by +1.8% and −2.9% in the plane and +1.0% along its normal", "values": {"valence_offset_eV": -3.18, "conduction_offset_eV": -1.64, "work_of_separation_J_per_m2": 1.0, "shortest_distance_across_A": 1.86, "interface_dipole_eV": 0.78, "alignment": "a broken gap (type III), with the lower conduction edge in SnO₂ and the higher valence edge in GaAs"}, "standard_errors": {"valence_offset_eV": 0.2, "conduction_offset_eV": 0.2, "interface_dipole_eV": 0.2}, "definitions": {"valence_offset_eV": "The film's valence edge less the substrate's.", "conduction_offset_eV": "The film's conduction edge less the substrate's.", "work_of_separation_J_per_m2": "The energy to part the interface into two relaxed slabs, with the film still strained.", "shortest_distance_across_A": "The shortest distance between an atom of the substrate and one of the film.", "interface_dipole_eV": "How far joining raises the film's levels against the substrate's, from where a common vacuum level puts them.", "standard_errors": "Rough allowances for tied endings, a field in a slab, charge in r²SCAN's bands or a semimetal's gap on the k-mesh. They aren't statistical, and leave out the method's own error."}, "search": ["the learned potential PET-MAD, with D3's dispersion, relaxed 32 placings, and has a work of separation of 0.95 J/m² for this one", "GaAs ends, before relaxing and in one cell of its face, in GaAs, GaAs at 2.0 Å", "SnO₂ ends, before relaxing and in one cell of its face, in O, Sn at 0.9 Å, O at 1.8 Å, O at 2.4 Å"], "other_endings": [], "bonding": "shortest distance across 1.86 Å (O–As, the film's atom first); contacts within 1.17 times their covalent radii and 0.7 Å of both atoms' shortest: O–As 2.2 per nm² at 1.86 Å, O–Ga 4.4 per nm² at 1.88–1.93 Å", "structure": {"cell_A": [[0.0, 5.65, 0.0], [-7.99, 0.0, 0.0], [0.0, 0.0, 56.0]], "symbols": "Ga As Ga As Ga As Ga As Ga As Ga As Ga As Ga As Ga As Ga As Ga As Ga As Ga As Ga As Ga As Ga As Ga As Ga As Ga As Ga As Ga As Ga As Ga As Ga As O Sn O O Sn O O Sn O O Sn O O Sn O O Sn O O Sn O O Sn O O Sn O O Sn O O Sn O O Sn O O Sn O O Sn O O Sn O O Sn O O Sn O O Sn O O Sn O O Sn O O Sn O O Sn O O Sn O O Sn O", "substrate_atoms": 48, "positions_from_the_learned_potential_A": [[-2.0, 2.42, 7.29], [-4.0, 1.23, 6.62], [-4.0, 0.01, 8.77], [-2.0, 4.25, 8.87], [-2.0, 2.81, 10.87], [-4.0, 1.39, 10.84], [-3.99, 0.0, 12.85], [-2.0, 4.24, 12.85], [-2.0, 2.82, 14.85], [-3.99, 1.41, 14.85], [-3.99, 0.0, 16.84], [-2.0, 4.24, 16.84], [-2.0, 2.82, 18.84], [-3.99, 1.41, 18.84], [-3.99, 0.0, 20.84], [-2.0, 4.24, 20.84], [-2.0, 2.82, 22.84], [-3.99, 1.41, 22.84], [-3.97, 5.64, 24.83], [-1.98, 4.2, 24.87], [-1.94, 2.77, 26.91], [-4.03, 1.5, 26.75], [-4.18, 5.53, 28.51], [-1.97, 4.49, 28.72], [-6.0, 2.42, 7.29], [-0.01, 1.23, 6.62], [-0.0, 0.01, 8.77], [-6.0, 4.25, 8.87], [-5.99, 2.81, 10.87], [-0.0, 1.39, 10.84], [-7.99, 0.0, 12.85], [-5.99, 4.24, 12.85], [-5.99, 2.82, 14.85], [0.0, 1.41, 14.85], [0.0, 0.0, 16.84], [-5.99, 4.24, 16.84], [-5.99, 2.82, 18.84], [-7.99, 1.41, 18.84], [-7.99, 0.0, 20.84], [-5.99, 4.24, 20.84], [-5.99, 2.82, 22.84], [0.0, 1.41, 22.84], [-0.02, 0.0, 24.84], [-6.0, 4.27, 24.79], [-6.05, 2.87, 26.77], [-7.95, 1.34, 26.88], [-7.59, 5.59, 28.94], [-5.87, 3.89, 28.9], [-7.35, 4.51, 49.38], [-0.34, 0.3, 48.37], [-6.36, 0.25, 47.51], [-1.08, 4.9, 46.81], [-0.3, 3.18, 45.94], [-7.49, 1.48, 45.04], [-7.49, 4.31, 44.45], [-0.31, 0.35, 43.54], [-6.45, 0.14, 42.62], [-1.12, 4.85, 42.07], [-0.31, 3.17, 41.14], [-7.49, 1.49, 40.22], [-7.48, 4.32, 39.66], [-0.31, 0.35, 38.74], [-6.45, 0.14, 37.82], [-1.12, 4.85, 37.26], [-0.31, 3.17, 36.34], [-7.46, 1.53, 35.35], [-7.52, 4.32, 34.83], [-0.31, 0.37, 33.9], [-6.47, 0.02, 32.94], [-1.15, 4.92, 32.41], [-0.28, 3.14, 31.3], [-7.22, 1.06, 30.37], [-2.02, 0.75, 49.38], [-3.0, 2.18, 48.37], [-1.04, 2.13, 47.51], [-3.74, 1.14, 46.81], [-2.97, 5.06, 45.94], [-2.17, 3.37, 45.04], [-2.16, 0.55, 44.45], [-2.97, 2.23, 43.54], [-1.12, 2.03, 42.62], [-3.78, 1.09, 42.07], [-2.97, 5.06, 41.14], [-2.16, 3.38, 40.22], [-2.16, 0.55, 39.66], [-2.97, 2.23, 38.74], [-1.12, 2.03, 37.82], [-3.78, 1.09, 37.26], [-2.97, 5.06, 36.34], [-2.14, 3.41, 35.4], [-2.14, 0.56, 34.86], [-2.94, 2.25, 33.99], [-1.17, 2.02, 32.91], [-3.9, 1.01, 32.7], [-2.99, 5.15, 31.72], [-2.57, 3.77, 30.29], [-4.68, 2.63, 49.38], [-5.66, 4.07, 48.37], [-3.7, 4.02, 47.51], [-6.41, 3.02, 46.81], [-5.63, 1.3, 45.94], [-4.83, 5.25, 45.04], [-4.83, 2.43, 44.45], [-5.63, 4.12, 43.54], [-3.78, 3.91, 42.62], [-6.45, 2.97, 42.07], [-5.63, 1.29, 41.14], [-4.82, 5.26, 40.22], [-4.82, 2.44, 39.66], [-5.63, 4.12, 38.74], [-3.78, 3.91, 37.82], [-6.45, 2.97, 37.26], [-5.63, 1.29, 36.34], [-4.82, 5.27, 35.39], [-4.8, 2.46, 34.9], [-5.67, 4.06, 33.97], [-3.84, 3.84, 32.95], [-6.4, 2.89, 32.41], [-5.63, 1.25, 31.57], [-4.16, 0.52, 30.32]], "relaxed_positions_A": [[-2.0, 2.42, 7.29], [-4.0, 1.23, 6.62], [-4.0, 0.01, 8.77], [-2.0, 4.25, 8.87], [-2.0, 2.81, 10.87], [-4.0, 1.39, 10.84], [-3.99, 0.0, 12.85], [-2.0, 4.24, 12.85], [-2.0, 2.82, 14.85], [-3.99, 1.41, 14.85], [-3.99, 0.0, 16.84], [-2.0, 4.24, 16.84], [-2.0, 2.82, 18.84], [-3.99, 1.41, 18.84], [-3.99, 0.0, 20.84], [-2.0, 4.24, 20.84], [-2.0, 2.82, 22.84], [-3.99, 1.41, 22.84], [-3.97, 5.65, 24.83], [-1.98, 4.2, 24.87], [-1.94, 2.78, 26.9], [-4.03, 1.5, 26.76], [-4.18, 5.51, 28.5], [-1.95, 4.5, 28.72], [-6.0, 2.42, 7.29], [-0.01, 1.23, 6.62], [-0.0, 0.01, 8.77], [-6.0, 4.25, 8.87], [-5.99, 2.81, 10.87], [-0.0, 1.39, 10.84], [-7.99, 0.0, 12.85], [-5.99, 4.24, 12.85], [-5.99, 2.82, 14.85], [0.0, 1.41, 14.85], [0.0, 0.0, 16.84], [-5.99, 4.24, 16.84], [-5.99, 2.82, 18.84], [-7.99, 1.41, 18.84], [-7.99, 0.0, 20.84], [-5.99, 4.24, 20.84], [-5.99, 2.82, 22.84], [0.0, 1.41, 22.84], [-0.01, -0.0, 24.83], [-6.0, 4.27, 24.8], [-6.05, 2.87, 26.78], [-7.95, 1.34, 26.87], [-7.6, 5.61, 28.91], [-5.89, 3.9, 28.94], [-7.35, 4.51, 49.38], [-0.34, 0.3, 48.36], [-6.37, 0.25, 47.51], [-1.08, 4.9, 46.8], [-0.3, 3.18, 45.93], [-7.5, 1.49, 45.03], [-7.49, 4.31, 44.44], [-0.31, 0.35, 43.54], [-6.45, 0.14, 42.62], [-1.12, 4.85, 42.06], [-0.31, 3.17, 41.14], [-7.49, 1.49, 40.22], [-7.49, 4.32, 39.66], [-0.31, 0.35, 38.74], [-6.45, 0.14, 37.81], [-1.12, 4.85, 37.26], [-0.31, 3.17, 36.34], [-7.47, 1.51, 35.38], [-7.52, 4.32, 34.83], [-0.31, 0.37, 33.9], [-6.45, 0.05, 32.96], [-1.14, 4.94, 32.39], [-0.32, 3.09, 31.29], [-7.24, 1.07, 30.39], [-2.02, 0.75, 49.38], [-3.0, 2.18, 48.36], [-1.04, 2.13, 47.51], [-3.75, 1.14, 46.8], [-2.97, 5.06, 45.93], [-2.17, 3.37, 45.03], [-2.17, 0.55, 44.44], [-2.97, 2.23, 43.54], [-1.12, 2.03, 42.62], [-3.79, 1.09, 42.06], [-2.97, 5.06, 41.14], [-2.16, 3.38, 40.22], [-2.16, 0.55, 39.66], [-2.97, 2.23, 38.74], [-1.12, 2.03, 37.81], [-3.79, 1.09, 37.26], [-2.97, 5.06, 36.34], [-2.15, 3.4, 35.42], [-2.14, 0.56, 34.88], [-2.95, 2.24, 33.99], [-1.16, 2.04, 32.95], [-3.89, 1.02, 32.69], [-2.99, 5.15, 31.7], [-2.53, 3.75, 30.32], [-4.68, 2.63, 49.38], [-5.67, 4.07, 48.36], [-3.7, 4.02, 47.51], [-6.41, 3.02, 46.8], [-5.63, 1.3, 45.93], [-4.83, 5.25, 45.03], [-4.83, 2.43, 44.44], [-5.64, 4.12, 43.54], [-3.78, 3.91, 42.62], [-6.45, 2.97, 42.06], [-5.64, 1.29, 41.14], [-4.82, 5.26, 40.22], [-4.82, 2.44, 39.66], [-5.64, 4.12, 38.74], [-3.78, 3.91, 37.81], [-6.45, 2.97, 37.26], [-5.64, 1.29, 36.34], [-4.83, 5.26, 35.4], [-4.8, 2.47, 34.91], [-5.67, 4.07, 33.95], [-3.83, 3.86, 32.98], [-6.4, 2.9, 32.41], [-5.63, 1.27, 31.56], [-4.18, 0.51, 30.32]], "largest_force_eV_per_A": 0.027}, "notes_on_the_results": {"warnings": ["The slab of SnO₂ carries a field, by which its levels are put 0.13 eV lower at the interface than in its middle. The values are less sure for that.", "In r²SCAN's narrower gaps the two crystals' bands overlap, so charge that passes between them may make the offsets too small."]}, "run_times": ["structure search with the learned potential PET-MAD and D3 (120 atoms): 287 s on 16 vCPUs (AMD EPYC).", "r²SCAN+rVV10 potentials and edges of a bulk crystal in our DFT code, 2 runs (2 to 6 atoms): 6 to 9 s each on 16 vCPUs (Intel Xeon).", "HSE06 band edges of a bulk crystal in our DFT code, 2 runs (2 to 6 atoms): 5 to 11 s each on 16 vCPUs (AMD EPYC, Intel Xeon).", "r²SCAN+rVV10 relaxation of a slab in our DFT code, 3 runs (48 to 120 atoms): 32 to 235 s each on 16 vCPUs (AMD EPYC).", "r²SCAN+rVV10 single point of a slab in our DFT code, 3 runs (48 to 120 atoms): 37 to 140 s each on 16 vCPUs (AMD EPYC)."]}